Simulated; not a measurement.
{"series": "Adsorption of iPrOH on rutile SnO₂(110)", "what_changes": "how the surface is ended", "about": "These values are gathered from the members' own records, and the series may have further members that aren't given here. A pair of members is compared in the methods that have both. The methods disagree on it if two put it in opposite orders, each by more than any stated margin, and it's otherwise too close to tell if one is within that margin. Signs are counted likewise. A percentage is null where the mean size is within the margin. Agreement between methods doesn't show that they're right.", "quantities": [{"quantity": "adsorption energy, in eV", "methods_and_checks": ["Plane-wave PAW DFT, with one adsorbate in a periodic slab's cell. A learned potential proposed the poses, r²SCAN+rVV10 relaxed the best, and the other functionals took its lowest structure, which they relaxed again on metals and left as it was elsewhere, so another form may be lower in them. Each value is for the lowest structure found in which the adsorbate stays whole, counted from the clean slab and the free adsorbate, and is negative for binding. A member that reacted in every start, or in effect in its lowest structure, is missing. Reactions weren't searched for and no barrier was calculated, so a member with no remark on a lower product may be only metastable too. Members can also differ in their cell, as each one's coverage shows, and unlike surfaces in their slab's thickness and in how fully they're ended."], "members": [{"member": "bare rutile SnO₂(110)", "note": "0.8 per nm²; O bonded to the surface's Sn at 2.15 Å, hydrogen-bonded", "r²SCAN+rVV10": -2.11, "rev-vdW-DF2": -1.81, "RPBE-D3": -1.58, "HSE06-D3": -2.06, "ωB97M-V": -2.14}, {"member": "fluorinated rutile SnO₂(110), with 4.7 terminal F and 4.7 bridging F per nm²", "note": "0.8 per nm²; O bonded to the surface's Sn at 2.21 Å, hydrogen-bonded; its class is unchecked against measurements", "r²SCAN+rVV10": -1.03, "rev-vdW-DF2": -0.8, "RPBE-D3": -0.54, "HSE06-D3": -0.88, "ωB97M-V": -1.02}, {"member": "hydroxylated rutile SnO₂(110), with 4.7 terminal OH and 4.7 bridging OH per nm²", "note": "0.8 per nm²; hydrogen-bonded; its class is unchecked against measurements", "r²SCAN+rVV10": -0.8, "rev-vdW-DF2": -0.76, "RPBE-D3": -0.67, "HSE06-D3": -0.82, "ωB97M-V": -0.76}], "agreement": {"margin": 0.05, "all methods": {"on_each_member's_sign": {"agree": 3, "disagree": 0}, "on_each_pair's_order": {"agree": 2, "disagree": 1}}, "rev-vdW-DF2 against r²SCAN+rVV10": {"on_each_member's_sign": {"agree": 3, "disagree": 0}, "on_each_pair's_order": {"agree": 2, "disagree": 0, "too_close_to_tell": 1}, "mean_difference": 0.19, "mean_absolute_difference_as_percent_of_the_mean_size": 14.5, "mean_absolute_difference_in_changes_between_members_as_percent_of_their_mean_size": 19.8}, "RPBE-D3 against r²SCAN+rVV10": {"on_each_member's_sign": {"agree": 3, "disagree": 0}, "on_each_pair's_order": {"agree": 2, "disagree": 1}, "mean_difference": 0.383, "mean_absolute_difference_as_percent_of_the_mean_size": 29.2, "mean_absolute_difference_in_changes_between_members_as_percent_of_their_mean_size": 30.5}, "HSE06-D3 against r²SCAN+rVV10": {"on_each_member's_sign": {"agree": 3, "disagree": 0}, "on_each_pair's_order": {"agree": 3, "disagree": 0}, "mean_difference": 0.06, "mean_absolute_difference_as_percent_of_the_mean_size": 5.6, "mean_absolute_difference_in_changes_between_members_as_percent_of_their_mean_size": 13.0}, "ωB97M-V against r²SCAN+rVV10": {"on_each_member's_sign": {"agree": 3, "disagree": 0}, "on_each_pair's_order": {"agree": 3, "disagree": 0}, "mean_difference": 0.00667, "mean_absolute_difference_as_percent_of_the_mean_size": 2.0, "mean_absolute_difference_in_changes_between_members_as_percent_of_their_mean_size": 5.3}}}]}